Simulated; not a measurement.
{"reaction": "CoCl2 + SiH2I2 → CoClI + SiH2ClI", "what": "Exchange of ligands in the gas: Cl on Co changes places with I on the Si of SiH2I2.", "about": "One reaction of two uncharged molecules in the gas. The first is a precursor for atomic layer or chemical vapour deposition, a fragment of one or the product of its earlier exchanges, and the other a co-reactant, etchant, by-product or radical that it may meet. Such reactions run where doses overlap, and are only analogues of those on a surface. The reaction was listed by rule, so the same pair may react faster in another way, and its molecules may never have been made. Each is taken as a monomer, though some, such as BH3 and many of Al's, dimerise. Formulas show which atoms are joined, and no multiple bonds.", "method": {"program": "PySCF 2.15.1, in Gaussian basis sets with density fitting. Elements beyond Kr have scalar-relativistic core potentials, and lighter ones no relativity.", "search": "The learned potential OrbMol-v2 searched each molecule's shapes, conformers and spins. It sought the path from random guesses with the bonds half made, and by drawing the free molecules together, and followed each saddle down on both sides. Isomers of one complex are taken to interconvert freely.", "structures": "The lowest few forms of each molecule and the lowest path's saddles were relaxed in ωB97X-D3(BJ), in def2-TZVP with def2-SVP on C and H. So were that path's intermediates, and the reactants' complex and the deepest one where the potential binds them by over 34 kJ/mol, in one whole spin. That functional also gave the harmonic vibrations (by finite differences), the dipoles, the Mayer bond orders and the Hirshfeld charges, whose free atoms are spherical, spin-restricted Hartree–Fock ones.", "energies": "Single points on those structures in def2-TZVPD, with no counterpoise correction. ωB97M-V is the main method, and each molecule has the spin that is lowest in it. Open shells are unrestricted, and so is a singlet saddle, pair's complex or molecule with a partly filled d shell, where ωB97X-D3(BJ) finds that lower. Those states were tested for stability only in that functional, from which the others start. The d⁰ molecules of Cr, Ru and Os were tested too, unless a doubt says otherwise, but are taken as open shells only where all four functionals prefer that by 8 kJ/mol or more, since exact exchange favours it. Other singlet molecules are restricted and untested. r²SCAN has no exact exchange, and usually puts barriers too low. Spin–orbit coupling is left out, but for the levels of free O, OH and halogen atoms, which are from separate first-order PBE0 runs in our DFT code.", "CCSD(T)": "On restricted Hartree–Fock orbitals with a frozen core, in def2-TZVPP, plus MP2's change on going to def2-QZVPP. It isn't extrapolated to a complete basis. Transition metals' outer s and p shells, and the d shells of Ga to Br and In to I, are correlated in these valence bases with no counterpoise correction, which overbinds their saddles and complexes (by up to 26 kJ/mol, or 39%, in a few tests in MP2).", "thermal_terms": "Ideal gases at 1 bar, of rigid rotors with unscaled harmonic vibrations, each in one conformer. The entropy of modes under about 100 cm⁻¹ is damped by Grimme's formula. All the methods share these terms.", "rates": "Transition-state theory from the free reactants over each saddle, with Eckart's tunnelling. That is in series with their meeting, as hard spheres 5 Å across, and with the products' parting, by detailed balance with such a meeting (or for a single product, with its falling apart at kT/h). They're forward rates, in the limit of high pressure, with any complex in a steady state. An error of 10 kJ/mol changes one eightfold at 300 °C. The shared entropies' error can be tenfold too, and isn't in the spread."}, "known_errors": ["Against measurements on small molecules, ωB97M-V missed three of our five marks. Its reaction enthalpies are off by 7 kJ/mol on average (8%) in 27 cases with no transition metal, which passed, and by 20 (24%) in 14 with one, which missed. Its 16 rates of abstraction are off threefold on average, which passed. Its 12 other rates are off twentyfold, and their changes between like cases by 106%, which missed. The worst are its only two of transition metals: Ti(NMe2)4 with NH3 is ten million times too slow, for no known reason, and Fe(CO)4 with H2, which changes spin, 20,000 times too fast. Its 20 activation energies are off by 7 kJ/mol (42%), which missed. In that order CCSD(T), which lacks that Ti case, is off by 6%, 16%, elevenfold, eightfold and 21%. Four more cases have no calculated rate. Nearly all the rates are of silanes and germanes, and none is of Mo, W, Ru, Rh or Ir, nor of an exchange between centres, a silylation, an addition to an oxo or a transfer of O.", "In 47 random cases with a rate, most of them small, a separate search from other random starts gave one over ten times higher in 1 (2%), by 300,000 times, and over ten times lower in 2.", "DFT refines only the potential's lowest saddle for a stage, unless that fails. "], "molecules": {"CoCl2": {"spin": "quartet", "reacting_bonds": ["Co–Cl 2.09 Å, order 1.13"], "charges_e": ["Co +0.44"], "dipole_D": 0.0, "symmetry_number": 2}, "SiH2I2": {"spin": "singlet", "reacting_bonds": ["Si–I 2.41 Å, order 1.18"], "charges_e": ["Si +0.24"], "dipole_D": 0.84, "symmetry_number": 2}, "CoClI": {"spin": "quartet", "reacting_bonds": ["Co–I 2.40 Å, order 1.27"], "charges_e": ["Co +0.38"], "dipole_D": 0.71, "symmetry_number": 1}, "SiH2ClI": {"spin": "singlet", "reacting_bonds": ["Si–Cl 2.04 Å, order 1.18"], "charges_e": ["Si +0.30"], "dipole_D": 1.06, "symmetry_number": 1}}, "reaction_enthalpy_at_298_K_kJ_mol": {"ωB97M-V": -28.3, "PW6B95-D3(BJ)": -29.2, "PBE0-D3(BJ)": -27.1, "r²SCAN-D4": -30.5, "CCSD(T)": -27.3, "range": "3.4 kJ/mol, 12% of their mean size", "signs": "agree"}, "of_which_zero_point_kJ_mol": 1.0, "reaction_entropy_at_298_K_J_mol_K": 11.0, "ωB97M-V_reaction_free_energy_at_1_bar_kJ_mol": {"100 °C": -32.4, "200 °C": -33.5, "300 °C": -34.6, "400 °C": -35.7}, "paths": [{"whole_spin": "quartet", "tries": 240, "path": "The lowest found. A lower one may exist.", "stages": [{"saddle_between": "the reactants' complex and the products' complex, by descents in DFT", "imaginary_mode_cm-1": "189i", "enthalpy_over_the_free_reactants_at_298_K_kJ_mol": {"ωB97M-V": 12.7, "PW6B95-D3(BJ)": -7.3, "PBE0-D3(BJ)": 0.2, "r²SCAN-D4": 6.2, "CCSD(T)": 6.5, "range": "20.0 kJ/mol, of values near zero", "signs": "differ"}, "of_which_zero_point_kJ_mol": 2.3, "entropy_at_298_K_J_mol_K": -159.9, "parting": ["Co–Cl 2.37 Å, order 0.47", "Si–I 2.72 Å, order 0.70"], "forming": ["Co–I 2.61 Å, order 0.62", "Si–Cl 2.29 Å, order 0.76"], "other_bonds_between_the_two": ["Co–I 2.72 Å, order 0.46"], "charge_on_the_first_reactants_atoms_e": -0.16, "spin_on_them": 2.83, "structure_Å": "Co 0.00 0.00 0.00; Cl -1.87 0.30 1.42; Cl 1.36 1.46 -0.77; I -1.71 -1.30 -1.67; Si -2.19 -1.85 0.70; H -2.13 -3.33 0.71; H -3.62 -1.62 0.99; I 0.41 -2.12 1.46"}], "lowest_complexes_found": [{"what": "the products' complex", "enthalpy_over_the_free_reactants_at_298_K_kJ_mol": {"ωB97M-V": -77.2, "PW6B95-D3(BJ)": -81.4, "PBE0-D3(BJ)": -81.4, "r²SCAN-D4": -80.8, "range": "4.2 kJ/mol, 5% of their mean size", "signs": "agree"}, "entropy_at_298_K_J_mol_K": -140.1, "parting": ["Co–Cl 5.61 Å, order 0.00", "Si–I 5.97 Å, order 0.00"], "forming": ["Co–I 2.45 Å, order 1.14", "Si–Cl 2.04 Å, order 1.18"], "other_bonds_between_the_two": ["Co–I 2.67 Å, order 0.52"], "charge_on_the_first_reactants_atoms_e": -0.09, "spin_on_them": 2.77}, {"what": "the reactants' complex", "enthalpy_over_the_free_reactants_at_298_K_kJ_mol": {"ωB97M-V": -48.3, "PW6B95-D3(BJ)": -59.3, "PBE0-D3(BJ)": -55.3, "r²SCAN-D4": -52.1, "range": "11.0 kJ/mol, 20% of their mean size", "signs": "agree"}, "entropy_at_298_K_J_mol_K": -147.5, "parting": ["Co–Cl 2.17 Å, order 0.90", "Si–I 2.43 Å, order 1.08"], "forming": ["Co–I 2.79 Å, order 0.37", "Si–Cl 3.61 Å, order 0.04"], "other_bonds_between_the_two": ["Co–I 2.79 Å, order 0.37"], "charge_on_the_first_reactants_atoms_e": -0.42, "spin_on_them": 2.87}]}], "rates": {"°C": [100, 200, 300, 400], "log10_rate_constant_cm3_per_molecule_and_s": {"ωB97M-V": [-16.6, -16.0, -15.7, -15.4], "PW6B95-D3(BJ)": [-13.8, -13.8, -13.8, -13.8], "PBE0-D3(BJ)": [-14.8, -14.7, -14.5, -14.4], "r²SCAN-D4": [-15.7, -15.3, -15.1, -14.9], "CCSD(T)": [-15.7, -15.3, -15.1, -14.9], "range": [2.8, 2.2, 1.9, 1.6]}, "ωB97M-V_log10_chance_per_collision": [-6.9, -6.5, -6.1, -5.9], "ωB97M-V_limited_at_300_°C_by": "a saddle", "ωB97M-V_tunnelling_factor_at_the_highest_saddle": [1.0, 1.0, 1.0, 1.0]}, "run_times": ["search over shapes, conformers and spins, with the learned potential OrbMol-v2, 4 runs (3 to 5 atoms): 10 to 15 s each on 4 vCPUs (AMD EPYC, Intel Xeon).", "ωB97X-D3(BJ) relaxations and vibrations, and single points in four functionals, in PySCF, 2 runs (3 atoms): 1,022 to 1,369 s each on 16 vCPUs (AMD EPYC).", "ωB97X-D3(BJ) relaxations and vibrations, and single points in four functionals, in PySCF, 2 runs (5 atoms): 95 to 118 s each on 4 vCPUs (AMD EPYC).", "search for a reaction's path, with the learned potential OrbMol-v2, 2 runs (8 atoms): 187 to 222 s each on 16 vCPUs (AMD EPYC, Intel Xeon).", "ωB97X-D3(BJ) saddle search and vibrations, and single points in four functionals, in PySCF (8 atoms): 6,014 s on 8 vCPUs (AMD EPYC).", "ωB97X-D3(BJ) relaxation of a complex, its vibrations, and single points in four functionals, in PySCF, 2 runs (8 atoms): 2,651 to 3,026 s each on 8 vCPUs (Intel Xeon).", "CCSD(T) in a triple-zeta basis, and MP2 in that and a quadruple-zeta one, in PySCF (8 atoms): 6,907 s on 32 vCPUs (AMD EPYC).", "CCSD(T) in a triple-zeta basis, and MP2 in that and a quadruple-zeta one, in PySCF, 3 runs (3 to 5 atoms): 122 to 607 s each on 8 vCPUs (AMD EPYC).", "CCSD(T) in a triple-zeta basis, and MP2 in that and a quadruple-zeta one, in PySCF (5 atoms): 82 s on 4 vCPUs (AMD EPYC)."]}